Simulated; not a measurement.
{"material": "amorphous Si₉₂Y₈ oxynitride with 10% N", "family": "silicate, aluminate and oxynitride glasses", "design": {"Al": 0, "Mg": 0, "Sr": 0, "La": 0, "Y": 8, "Sc": 0, "Ta": 0, "Ti": 0, "nitrogen": 10}, "nominal_atomic_percent": {"Si": 32.09, "Y": 2.79, "O": 58.6, "N": 6.51}, "method": "One small cell of this glass, which a learned potential quenched from the melt. r²SCAN in the DFT code relaxed the atoms without spin, in a cell whose volume the potential had set, and HSE06 was run on the result. A gap lies between a cell's highest filled and lowest empty levels at Γ, so tail and defect states count. The formation energy is from the elements' crystals and O₂ and N₂ molecules, with no correction. The quench is many orders of magnitude faster than any real melt's, and the glass has no hydrogen or pores, so a deposited film may be denser or lighter. This composition may crystallise, unmix or lose nitrogen when it is really melted.", "check_against_measurements": "None of these values has been checked against measurements.", "atoms_in_the_cell": {"N": 5, "O": 47, "Si": 25, "Y": 3}, "shows_crystalline_order": false, "formation_energy_ev_per_atom": -2.775, "r2scan_gap_ev": 4.311, "hse06_gap_ev": 5.333, "relaxation": {"converged": true, "steps": 6, "energy_change_ev": -0.116, "largest_force_left_ev_per_angstrom": 0.033}, "structure_from_the_learned_potential": {"cubic_cell_side_angstrom": 10.46, "positions_angstrom": {"N": [[10.13, 9.565, 2.442], [7.948, 5.045, 7.473], [3.337, 4.727, 4.934], [7.946, 7.427, 8.827], [6.107, 4.317, 5.962]], "O": [[0.628, 3.337, 8.925], [9.747, 6.907, 6.678], [1.68, 7.731, 5.743], [8.072, 9.499, 0.45], [9.979, 7.691, 4.189], [7.798, 5.822, 3.313], [3.568, 1.812, 10.338], [3.473, 1.865, 2.434], [4.398, 3.897, 8.981], [9.589, 1.006, 4.688], [10.216, 5.776, 8.93], [6.951, 5.585, 0.023], [5.771, 10.457, 6.451], [9.836, 7.012, 1.53], [3.074, 9.832, 6.672], [1.203, 10.047, 4.782], [1.028, 3.054, 5.145], [5.976, 8.313, 9.913], [3.662, 4.176, 1.041], [6.846, 6.932, 5.672], [0.65, 9.369, 7.477], [9.704, 1.144, 0.725], [1.579, 4.882, 7.084], [1.705, 7.61, 2.636], [5.332, 3.06, 3.77], [0.87, 5.585, 4.767], [6.649, 8.267, 3.46], [2.746, 2.213, 7.793], [10.414, 9.235, 10.126], [4.574, 6.321, 10.207], [5.627, 6.354, 7.988], [5.276, 5.919, 3.884], [4.465, 8.977, 4.737], [1.183, 0.772, 9.215], [4.309, 8.438, 2.334], [1.436, 2.868, 0.949], [8.884, 3.308, 5.625], [7.336, 2.126, 7.24], [2.429, 8.873, 9.382], [3.95, 1.134, 4.942], [9.523, 3.496, 1.852], [5.545, 0.33, 3.09], [2.256, 5.368, 9.585], [0.724, 1.471, 2.835], [7.349, 10.224, 8.507], [5.219, 1.38, 8.506], [0.124, 1.663, 7.018]], "Si": [[0.226, 6.928, 5.395], [1.605, 9.331, 6.184], [1.162, 1.996, 8.202], [4.605, 1.629, 3.538], [6.472, 0.828, 7.67], [9.582, 9.984, 0.855], [7.597, 3.599, 6.573], [10.123, 2.268, 5.58], [3.006, 2.672, 1.138], [0.053, 2.287, 1.585], [4.96, 4.393, 4.672], [4.329, 10.262, 5.772], [3.984, 2.321, 8.858], [0.154, 0.222, 3.672], [6.752, 6.727, 4.048], [0.102, 7.886, 2.637], [5.33, 9.183, 3.314], [7.496, 8.935, 9.494], [3.755, 4.941, 10.059], [6.314, 6.655, 9.48], [1.06, 4.864, 8.618], [6.53, 5.782, 6.786], [1.807, 4.436, 5.512], [1.076, 9.634, 9.05], [8.976, 6.328, 8.008]], "Y": [[8.584, 5.346, 1.41], [3.156, 6.949, 4.002], [3.88, 8.304, 0.248]]}}, "structure_relaxed_by_dft": {"cubic_cell_side_angstrom": 10.46, "positions_angstrom": {"N": [[10.118, 9.551, 2.438], [7.944, 5.064, 7.468], [3.344, 4.7, 4.925], [7.961, 7.44, 8.797], [6.106, 4.332, 5.965]], "O": [[0.613, 3.35, 8.925], [9.773, 6.885, 6.672], [1.683, 7.755, 5.735], [8.078, 9.506, 0.425], [9.967, 7.685, 4.195], [7.836, 5.806, 3.466], [3.55, 1.793, 10.327], [3.489, 1.85, 2.424], [4.397, 3.885, 8.99], [9.577, 1.023, 4.669], [10.233, 5.786, 8.924], [7.005, 5.61, 0.046], [5.765, 0.016, 6.44], [9.786, 6.985, 1.557], [3.059, 9.872, 6.659], [1.194, 10.052, 4.773], [1.016, 3.065, 5.105], [5.994, 8.308, 9.901], [3.658, 4.155, 1.034], [6.75, 6.97, 5.71], [0.646, 9.382, 7.476], [9.733, 1.127, 0.735], [1.567, 4.856, 7.067], [1.673, 7.587, 2.633], [5.357, 3.059, 3.758], [0.934, 5.619, 4.734], [6.627, 8.237, 3.442], [2.733, 2.225, 7.8], [10.421, 9.209, 10.119], [4.584, 6.298, 10.256], [5.622, 6.338, 8.029], [5.277, 5.892, 3.87], [4.466, 8.991, 4.728], [1.156, 0.791, 9.217], [4.3, 8.474, 2.305], [1.435, 2.846, 0.953], [8.897, 3.334, 5.634], [7.324, 2.14, 7.228], [2.46, 8.949, 9.38], [3.956, 1.154, 4.926], [9.538, 3.456, 1.917], [5.561, 0.326, 3.091], [2.266, 5.365, 9.572], [0.757, 1.447, 2.846], [7.342, 10.236, 8.494], [5.205, 1.378, 8.496], [0.132, 1.676, 6.996]], "Si": [[0.238, 6.93, 5.388], [1.597, 9.349, 6.175], [1.147, 2.013, 8.202], [4.628, 1.633, 3.527], [6.466, 0.841, 7.658], [9.589, 9.978, 0.845], [7.602, 3.616, 6.567], [10.119, 2.278, 5.559], [3.004, 2.657, 1.126], [0.064, 2.268, 1.612], [4.972, 4.39, 4.667], [4.325, 10.276, 5.754], [3.973, 2.319, 8.857], [0.138, 0.213, 3.664], [6.74, 6.727, 4.088], [0.065, 7.866, 2.638], [5.328, 9.18, 3.306], [7.51, 8.937, 9.467], [3.758, 4.932, 10.06], [6.36, 6.651, 9.49], [1.064, 4.868, 8.608], [6.52, 5.791, 6.808], [1.806, 4.427, 5.495], [1.077, 9.652, 9.047], [8.992, 6.328, 8.009]], "Y": [[8.548, 5.296, 1.529], [3.117, 6.913, 3.984], [3.885, 8.287, 0.226]]}}, "run_times": ["a learned potential's quench at 7 K/ps in LAMMPS, 4 melts to a run, 4 runs (399 to 401 atoms): 4,694 to 5,577 s each on 4 vCPUs (AMD EPYC).", "a learned potential's quench of 6 small cells in LAMMPS (80 atoms): 321 s on 4 vCPUs (AMD EPYC).", "r²SCAN relaxation, 6 runs (78 to 83 atoms): 35 to 125 s each on 16 vCPUs (AMD EPYC, Intel Xeon).", "r²SCAN single point, 6 runs (78 to 83 atoms): 6 to 9 s each on 16 vCPUs (AMD EPYC, Intel Xeon).", "HSE06 single point, 6 runs (78 to 83 atoms): 10 to 57 s each on 16 vCPUs (AMD EPYC, Intel Xeon)."]}